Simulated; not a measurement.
{"material": "Cmce LaOS(201) on F-43m GaSb(110)", "family": "junctions of semiconductors and insulators", "design": {"substrate": "GaSb", "film": "LaOS", "fit": 1}, "method": "One abrupt interface between two stoichiometric slabs in vacuum, at 0 K, with the film strained to the substrate. Indices are on the axes of each space group's standard setting. Each crystal was relaxed beforehand in r²SCAN+rVV10 in VASP. The learned potential PET-MAD ranked its faces and endings, and with D3 chose the arrangement, and but for magnetic metals and some other magnets set the film's thinning and inner displacements and each slab's far face, which DFT holds as they are. r²SCAN+rVV10 in our DFT code (PAW, 480 eV, dipole correction) relaxed up to 6 Å on each side of the interface, and the same atoms of each slab alone, for up to three pairs of endings. The values are those of the pair with the highest work of separation less the cost of its two cuts, which is the potential's less what the bare slabs gain in DFT. Band edges are those of the unstrained bulk crystals in HSE06, plus any spin–orbit shift from r²SCAN in VASP, lined up by the atoms' potentials in each slab's middle, and followed to the interface along any field there.", "check_against_measurements": {"summary": "The valence offsets were compared with published measurements on 103 pairs, whatever face was measured, and the conduction offsets on 40, many of them derived from measured gaps. They were 0.91 and 0.93 eV off (root mean square). Half of the valence offsets were within 0.38 eV, but 19 missed by over 1 eV, and the worst by 3.9 eV. Sorted afterwards, those with a face that is said to be made neutral by a partly filled plane, or with a warning of a field, did no better than predicting no change, and those with a gap of over 6 eV were about 1.2 eV off. The work and the dipole are unchecked. About a fifth of the library was added after this comparison: most of its magnets, ordered alloys and semimetals, every crystal of over 24 atoms, and those with Pr, Nd or a noble gas.", "properties": {"valence offset": {"bar": "missed, with a mean error in a change of 0.92 eV, against a bar of 0.35 and 1.76 for predicting no change", "least_change_taken_as_resolved": "0.95 eV"}, "conduction offset": {"bar": "missed, with a mean error in a change of 0.70 eV, against a bar of 0.35 and 1.42 for predicting no change", "least_change_taken_as_resolved": "0.95 eV"}}}, "known_limit": "Our DFT code often warns that a k-mesh, which is shifted off Γ, lacks the crystal's symmetry. For 107 bulk crystals with that warning, the HSE06 gaps were within 0.1 eV of VASP's. Its effect on the slabs is untested.", "warnings": ["Nothing tests how far the two crystals would react in time, or whether this interface could be grown. Other faces, endings or oxygen contents can give very different values."], "caution": "Some of these results are doubtful; see the notes after them.", "substrate": {"formula": "GaSb", "space_group": "F-43m", "lattice_lengths_A": [6.11, 6.11, 6.11], "face": "(110)", "cells_in_the_ending": 1, "outer_planes_before_relaxing": "GaSb, GaSb at 2.2 Å", "on_the_relaxed_bare_face": "each element's outermost atom lies at a depth of 0.0 Å for Sb and 0.8 Å for Ga", "hse06_gap_eV": 0.61, "r2scan_rvv10_gap_without_spin_orbit_coupling_eV": 0.49, "spin_orbit_coupling_included": true, "bare_ionisation_energy_eV": 4.56, "bare_electron_affinity_eV": 3.95}, "film": {"formula": "LaOS", "space_group": "Cmce", "lattice_lengths_A": [13.189, 5.927, 5.923], "face": "(201)", "cells_in_the_ending": 1, "outer_planes_before_relaxing": "O, LaS at 0.4 Å, LaS at 1.8 Å, O₂ at 2.2 Å (the cut goes through a plane of O₂, and leaves it partly filled, with O)", "on_the_relaxed_bare_face": "each element's outermost atom lies at a depth of 0.0 Å for S, 0.0 Å for O and 0.3 Å for La", "note": "The lattice lengths are the unstrained crystal's, and the bare levels the strained film's.", "hse06_gap_eV": 2.51, "r2scan_rvv10_gap_without_spin_orbit_coupling_eV": 1.82, "spin_orbit_coupling_included": true, "bare_ionisation_energy_eV": 4.63, "bare_electron_affinity_eV": 2.12}, "fit": "2 cells of LaOS(201) on 4 of GaSb(110), with [010] along [001], in 105.6 Å² and 196 atoms; the film is strained by +3.1% and −2.5% in the plane and +0.1% along its normal", "values": {"valence_offset_eV": -1.3, "conduction_offset_eV": 0.6, "work_of_separation_J_per_m2": 0.7, "shortest_distance_across_A": 1.88, "interface_dipole_eV": -1.23, "alignment": "straddling (type I), with the lower conduction edge in GaSb and the higher valence edge in GaSb"}, "standard_errors": {}, "definitions": {"valence_offset_eV": "The film's valence edge less the substrate's.", "conduction_offset_eV": "The film's conduction edge less the substrate's.", "work_of_separation_J_per_m2": "The energy to part the interface into two relaxed slabs, with the film still strained.", "shortest_distance_across_A": "The shortest distance between an atom of the substrate and one of the film.", "interface_dipole_eV": "How far joining raises the film's levels against the substrate's, from where a common vacuum level puts them."}, "search": ["the learned potential PET-MAD, with D3's dispersion, relaxed 32 placings, and has a work of separation of 0.70 J/m² for this one", "GaSb ends, before relaxing and in one cell of its face, in GaSb, GaSb at 2.2 Å", "LaOS ends, before relaxing and in one cell of its face, in O, LaS at 0.4 Å, LaS at 1.8 Å, O₂ at 2.2 Å (the cut goes through a plane of O₂, and leaves it partly filled, with O)"], "other_endings": [], "bonding": "shortest distance across 1.88 Å (O–Ga, the film's atom first); contacts within 1.17 times their covalent radii and 0.7 Å of both atoms' shortest: O–Ga 1.9 per nm² at 1.88–1.93 Å, S–Ga 1.9 per nm² at 2.41–2.63 Å, La–Sb 4.7 per nm² at 3.12–3.62 Å", "structure": {"cell_A": [[0.0, 6.11, 0.0], [-17.281, 0.0, 0.0], [0.0, 0.0, 57.6]], "symbols": "Ga Sb Ga Sb Ga Sb Ga Sb Ga Sb Ga Sb Ga Sb Ga Sb Ga Sb Ga Sb Ga Sb Ga Sb Ga Sb Ga Sb Ga Sb Ga Sb Ga Sb Ga Sb Ga Sb Ga Sb Ga Sb Ga Sb Ga Sb Ga Sb Ga Sb Ga Sb Ga Sb Ga Sb Ga Sb Ga Sb Ga Sb Ga Sb Ga Sb Ga Sb Ga Sb Ga Sb Ga Sb Ga Sb Ga Sb Ga Sb Ga Sb Ga Sb Ga Sb Ga Sb O La S S La O O La S S La O O La S S La O O La S S La O O La S S La O O La S S La O O La S S La O O La S S La O O La S S La O O La S S La O O La S S La O O La S S La O O La S S La O O La S S La O O La S S La O O La S S La O O La S S La O O La S S La O", "substrate_atoms": 88, "positions_from_the_learned_potential_A": [[-8.65, 0.46, 7.94], [-10.81, 1.74, 7.16], [-10.8, 3.03, 9.49], [-8.64, 4.57, 9.62], [-12.96, 0.01, 11.76], [-10.8, 1.55, 11.73], [-10.8, 3.05, 13.91], [-12.96, 4.58, 13.91], [-12.96, 0.0, 16.07], [-10.8, 1.53, 16.07], [-10.8, 3.05, 18.23], [-12.96, 4.58, 18.23], [-12.96, 0.0, 20.39], [-10.8, 1.53, 20.39], [-10.8, 3.05, 22.55], [-12.96, 4.58, 22.55], [-12.98, 6.1, 24.76], [-10.83, 1.52, 24.71], [-10.78, 2.98, 26.91], [-12.91, 4.64, 26.98], [-12.86, 0.43, 28.92], [-10.61, 1.74, 29.21], [-4.33, 0.46, 7.94], [-6.49, 1.74, 7.16], [-6.48, 3.03, 9.49], [-4.32, 4.57, 9.62], [-8.64, 0.01, 11.76], [-6.48, 1.55, 11.73], [-6.48, 3.05, 13.91], [-8.64, 4.58, 13.91], [-8.64, 0.0, 16.07], [-6.48, 1.53, 16.07], [-6.48, 3.05, 18.23], [-8.64, 4.58, 18.23], [-8.64, 0.0, 20.39], [-6.48, 1.53, 20.39], [-6.48, 3.05, 22.55], [-8.64, 4.58, 22.55], [-8.66, 6.09, 24.71], [-6.49, 1.5, 24.64], [-6.49, 2.9, 26.86], [-8.64, 4.46, 26.78], [-8.77, 5.94, 28.92], [-6.46, 1.17, 28.82], [-0.01, 0.46, 7.94], [-2.17, 1.74, 7.16], [-2.16, 3.03, 9.49], [-17.28, 4.57, 9.62], [-4.32, 0.01, 11.76], [-2.16, 1.55, 11.73], [-2.16, 3.05, 13.91], [-4.32, 4.58, 13.91], [-4.32, 0.0, 16.07], [-2.16, 1.53, 16.07], [-2.16, 3.05, 18.23], [-4.32, 4.58, 18.23], [-4.32, 0.0, 20.39], [-2.16, 1.53, 20.39], [-2.16, 3.05, 22.55], [-4.32, 4.58, 22.55], [-4.32, 0.02, 24.67], [-2.13, 1.51, 24.69], [-2.16, 3.04, 26.83], [-4.34, 4.47, 26.69], [-4.18, 6.04, 28.74], [-2.42, 1.89, 29.16], [-12.97, 0.46, 7.94], [-15.13, 1.74, 7.16], [-15.12, 3.03, 9.49], [-12.96, 4.57, 9.62], [-17.28, 0.01, 11.76], [-15.12, 1.55, 11.73], [-15.12, 3.05, 13.91], [0.0, 4.58, 13.91], [0.0, 0.0, 16.07], [-15.12, 1.53, 16.07], [-15.12, 3.05, 18.23], [0.0, 4.58, 18.23], [0.0, 0.0, 20.39], [-15.12, 1.53, 20.39], [-15.12, 3.05, 22.55], [0.0, 4.58, 22.55], [-17.25, 6.1, 24.74], [-15.12, 1.58, 24.77], [-15.12, 3.18, 26.95], [-0.04, 4.66, 26.97], [-0.28, 0.49, 28.88], [-15.17, 1.85, 29.21], [-10.0, 1.14, 50.42], [-11.52, 5.75, 49.99], [-14.05, 4.2, 50.44], [-5.68, 2.56, 48.92], [-9.5, 2.29, 48.66], [-11.4, 1.01, 48.13], [-11.23, 4.04, 48.41], [-13.23, 2.64, 47.94], [-7.54, 0.13, 47.7], [-8.44, 4.67, 46.6], [-11.46, 5.55, 46.36], [-13.35, 0.98, 46.11], [-13.21, 4.0, 46.03], [-6.46, 2.4, 45.72], [-9.42, 1.66, 45.54], [-10.42, 3.16, 44.43], [-13.38, 2.38, 44.2], [-6.55, 3.86, 43.87], [-6.55, 0.82, 43.86], [-8.39, 5.45, 43.53], [-11.39, 0.09, 43.33], [-12.29, 4.69, 42.19], [-6.66, 2.38, 42.0], [-8.49, 3.96, 41.67], [-8.49, 0.9, 41.67], [-10.31, 2.4, 41.33], [-13.27, 1.63, 41.09], [-14.28, 3.16, 40.02], [-8.59, 5.44, 39.79], [-10.41, 3.86, 39.45], [-10.41, 0.82, 39.45], [-12.24, 5.45, 39.12], [-6.61, 3.15, 38.92], [-7.51, 1.63, 37.78], [-10.51, 2.38, 37.59], [-12.35, 3.96, 37.26], [-12.35, 0.9, 37.26], [-14.17, 2.4, 36.92], [-8.49, 4.68, 36.68], [-9.45, 0.11, 35.59], [-12.43, 5.41, 35.39], [-14.3, 3.76, 35.0], [-14.3, 0.7, 35.08], [-7.47, 2.47, 34.74], [-10.42, 3.16, 34.57], [-11.4, 1.65, 33.48], [-14.31, 2.14, 33.21], [-7.77, 1.16, 32.72], [-7.67, 4.21, 33.04], [-9.47, 5.68, 32.57], [-12.4, 4.46, 32.27], [-13.18, 6.11, 31.26], [-7.71, 2.92, 31.08], [-8.83, 4.9, 30.49], [-1.36, 4.2, 50.42], [-2.87, 2.69, 49.99], [-5.41, 1.14, 50.44], [-14.32, 5.61, 48.92], [-0.86, 5.34, 48.66], [-2.76, 4.07, 48.13], [-2.59, 0.98, 48.41], [-4.59, 5.7, 47.94], [-16.18, 3.18, 47.7], [-17.08, 1.62, 46.6], [-2.82, 2.5, 46.36], [-4.71, 4.03, 46.11], [-4.57, 0.94, 46.03], [-15.1, 5.46, 45.72], [-0.78, 4.71, 45.54], [-1.78, 0.11, 44.43], [-4.74, 5.44, 44.2], [-15.19, 0.81, 43.87], [-15.19, 3.87, 43.86], [-17.03, 2.4, 43.53], [-2.75, 3.15, 43.33], [-3.65, 1.63, 42.19], [-15.3, 5.44, 42.0], [-17.13, 0.91, 41.67], [-17.13, 3.96, 41.67], [-1.67, 5.45, 41.33], [-4.63, 4.68, 41.09], [-5.64, 0.11, 40.02], [-17.23, 2.38, 39.79], [-1.77, 0.81, 39.45], [-1.77, 3.87, 39.45], [-3.6, 2.4, 39.12], [-15.25, 0.09, 38.92], [-16.15, 4.69, 37.78], [-1.87, 5.44, 37.59], [-3.71, 0.91, 37.26], [-3.71, 3.96, 37.26], [-5.52, 5.45, 36.92], [-17.13, 1.63, 36.68], [-0.83, 3.06, 35.46], [-3.79, 2.47, 35.38], [-5.6, 0.91, 34.97], [-5.62, 3.96, 35.09], [-16.12, 5.25, 34.77], [-1.83, 0.11, 34.43], [-2.77, 4.68, 33.31], [-5.7, 5.49, 33.21], [-16.27, 3.47, 32.67], [-16.07, 0.5, 32.84], [-0.64, 1.73, 32.3], [-4.78, 2.87, 31.88], [-5.22, 4.44, 30.54], [-15.79, 4.96, 31.03], [-0.38, 6.02, 30.69]], "relaxed_positions_A": [[-8.65, 0.46, 7.94], [-10.81, 1.74, 7.16], [-10.8, 3.03, 9.49], [-8.64, 4.57, 9.62], [-12.96, 0.01, 11.76], [-10.8, 1.55, 11.73], [-10.8, 3.05, 13.91], [-12.96, 4.58, 13.91], [-12.96, 0.0, 16.07], [-10.8, 1.53, 16.07], [-10.8, 3.05, 18.23], [-12.96, 4.58, 18.23], [-12.96, 0.0, 20.39], [-10.8, 1.53, 20.39], [-10.8, 3.05, 22.55], [-12.96, 4.58, 22.55], [-12.96, 6.1, 24.74], [-10.82, 1.51, 24.71], [-10.76, 2.97, 26.91], [-12.89, 4.64, 26.98], [-12.85, 0.43, 28.9], [-10.6, 1.73, 29.24], [-4.33, 0.46, 7.94], [-6.49, 1.74, 7.16], [-6.48, 3.03, 9.49], [-4.32, 4.57, 9.62], [-8.64, 0.01, 11.76], [-6.48, 1.55, 11.73], [-6.48, 3.05, 13.91], [-8.64, 4.58, 13.91], [-8.64, 0.0, 16.07], [-6.48, 1.53, 16.07], [-6.48, 3.05, 18.23], [-8.64, 4.58, 18.23], [-8.64, 0.0, 20.39], [-6.48, 1.53, 20.39], [-6.48, 3.05, 22.55], [-8.64, 4.58, 22.55], [-8.64, 6.09, 24.71], [-6.49, 1.51, 24.66], [-6.45, 2.92, 26.87], [-8.62, 4.45, 26.78], [-8.76, 5.93, 28.92], [-6.42, 1.13, 28.83], [-0.01, 0.46, 7.94], [-2.17, 1.74, 7.16], [-2.16, 3.03, 9.49], [-17.28, 4.57, 9.62], [-4.32, 0.01, 11.76], [-2.16, 1.55, 11.73], [-2.16, 3.05, 13.91], [-4.32, 4.58, 13.91], [-4.32, 0.0, 16.07], [-2.16, 1.53, 16.07], [-2.16, 3.05, 18.23], [-4.32, 4.58, 18.23], [-4.32, 0.0, 20.39], [-2.16, 1.53, 20.39], [-2.16, 3.05, 22.55], [-4.32, 4.58, 22.55], [-4.33, 0.04, 24.66], [-2.12, 1.5, 24.68], [-2.15, 3.07, 26.78], [-4.3, 4.5, 26.7], [-4.11, 6.06, 28.77], [-2.4, 1.96, 29.16], [-12.97, 0.46, 7.94], [-15.13, 1.74, 7.16], [-15.12, 3.03, 9.49], [-12.96, 4.57, 9.62], [-17.28, 0.01, 11.76], [-15.12, 1.55, 11.73], [-15.12, 3.05, 13.91], [0.0, 4.58, 13.91], [0.0, 0.0, 16.07], [-15.12, 1.53, 16.07], [-15.12, 3.05, 18.23], [0.0, 4.58, 18.23], [0.0, 0.0, 20.39], [-15.12, 1.53, 20.39], [-15.12, 3.05, 22.55], [0.0, 4.58, 22.55], [-17.24, 6.11, 24.73], [-15.1, 1.58, 24.77], [-15.11, 3.2, 26.92], [-0.03, 4.69, 26.98], [-0.26, 0.56, 28.85], [-15.15, 1.88, 29.21], [-10.04, 1.13, 50.43], [-11.55, 5.73, 50.0], [-14.09, 4.18, 50.45], [-5.72, 2.54, 48.93], [-9.54, 2.27, 48.67], [-11.44, 1.0, 48.14], [-11.27, 4.02, 48.42], [-13.27, 2.63, 47.94], [-7.57, 0.11, 47.7], [-8.48, 4.65, 46.61], [-11.49, 5.53, 46.37], [-13.39, 0.96, 46.12], [-13.24, 3.98, 46.04], [-6.5, 2.38, 45.73], [-9.46, 1.64, 45.55], [-10.46, 3.15, 44.44], [-13.41, 2.36, 44.21], [-6.59, 3.85, 43.87], [-6.59, 0.8, 43.87], [-8.42, 5.43, 43.53], [-11.43, 0.07, 43.34], [-12.33, 4.67, 42.2], [-6.69, 2.37, 42.01], [-8.53, 3.95, 41.67], [-8.53, 0.88, 41.68], [-10.34, 2.38, 41.33], [-13.31, 1.61, 41.1], [-14.31, 3.15, 40.03], [-8.63, 5.42, 39.8], [-10.44, 3.85, 39.46], [-10.45, 0.8, 39.46], [-12.28, 5.43, 39.12], [-6.65, 3.13, 38.92], [-7.55, 1.62, 37.79], [-10.55, 2.37, 37.6], [-12.38, 3.95, 37.26], [-12.38, 0.88, 37.26], [-14.2, 2.38, 36.92], [-8.52, 4.67, 36.68], [-9.48, 0.08, 35.61], [-12.47, 5.4, 35.38], [-14.34, 3.75, 35.01], [-14.35, 0.69, 35.08], [-7.5, 2.45, 34.7], [-10.47, 3.13, 34.59], [-11.44, 1.62, 33.51], [-14.36, 2.14, 33.2], [-7.81, 1.15, 32.72], [-7.7, 4.19, 33.04], [-9.49, 5.65, 32.54], [-12.44, 4.51, 32.3], [-13.27, 6.12, 31.23], [-7.71, 2.9, 31.04], [-8.82, 4.89, 30.49], [-1.4, 4.18, 50.43], [-2.91, 2.68, 50.0], [-5.45, 1.13, 50.45], [-14.36, 5.59, 48.93], [-0.9, 5.33, 48.67], [-2.8, 4.05, 48.14], [-2.63, 0.96, 48.42], [-4.63, 5.68, 47.94], [-16.21, 3.17, 47.7], [-17.12, 1.6, 46.61], [-2.85, 2.48, 46.37], [-4.75, 4.02, 46.12], [-4.6, 0.93, 46.04], [-15.14, 5.44, 45.73], [-0.82, 4.7, 45.55], [-1.82, 0.09, 44.44], [-4.77, 5.42, 44.21], [-15.23, 0.79, 43.87], [-15.23, 3.86, 43.87], [-17.06, 2.38, 43.53], [-2.79, 3.13, 43.34], [-3.69, 1.62, 42.2], [-15.33, 5.42, 42.01], [-17.17, 0.89, 41.67], [-17.17, 3.94, 41.68], [-1.7, 5.43, 41.33], [-4.67, 4.67, 41.1], [-5.67, 0.09, 40.03], [-17.27, 2.36, 39.8], [-1.8, 0.79, 39.46], [-1.81, 3.86, 39.46], [-3.64, 2.38, 39.12], [-15.29, 0.07, 38.92], [-16.19, 4.67, 37.79], [-1.91, 5.42, 37.6], [-3.74, 0.89, 37.26], [-3.74, 3.94, 37.26], [-5.56, 5.43, 36.92], [-17.16, 1.61, 36.68], [-0.86, 3.03, 35.49], [-3.84, 2.45, 35.37], [-5.63, 0.89, 34.98], [-5.66, 3.95, 35.11], [-16.16, 5.24, 34.72], [-1.87, 0.09, 34.41], [-2.8, 4.61, 33.33], [-5.74, 5.47, 33.19], [-16.3, 3.48, 32.66], [-16.12, 0.51, 32.83], [-0.68, 1.74, 32.26], [-4.79, 2.85, 31.91], [-5.19, 4.44, 30.53], [-15.86, 4.96, 30.97], [-0.43, 6.06, 30.68]], "largest_force_eV_per_A": 0.044}, "notes_on_the_results": {"warnings": ["LaOS's bare levels, and so the dipole, are those of its partly filled plane, and may be far from a real surface's. So may the line-up, where the crystals hardly bond.", "The joined cell has rearranged, moving an atom of S in LaOS by 1.7 Å, and another search could end elsewhere."]}, "run_times": ["structure search with the learned potential PET-MAD and D3 (196 atoms): 428 s on 16 vCPUs (AMD EPYC).", "r²SCAN+rVV10 potentials and edges of a bulk crystal in our DFT code, 2 runs (2 to 12 atoms): 4 to 8 s each on 16 vCPUs (AMD EPYC).", "HSE06 band edges of a bulk crystal in our DFT code, 2 runs (2 to 12 atoms): 8 to 12 s each on 16 vCPUs (AMD EPYC).", "r²SCAN+rVV10 relaxation of a slab in our DFT code, 3 runs (88 to 196 atoms): 79 to 2,153 s each on 16 vCPUs (AMD EPYC).", "r²SCAN+rVV10 single point of a slab in our DFT code, 3 runs (88 to 196 atoms): 74 to 779 s each on 16 vCPUs (AMD EPYC, Intel Xeon)."]}